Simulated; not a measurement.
{"material": "Im-3m Na(110) on Ia-3 In₂O₃(110)", "family": "metals on semiconductors and insulators", "design": {"substrate": "In2O3", "film": "Na", "fit": 1}, "method": "One abrupt interface between two stoichiometric slabs in vacuum, at 0 K, with the film strained to the substrate. Indices are on the axes of each space group's standard setting. Each crystal was relaxed beforehand in r²SCAN+rVV10 in VASP. The learned potential PET-MAD ranked its faces and endings, and with D3 chose the arrangement, and but for magnetic metals and some other magnets set the film's thinning and inner displacements and each slab's far face, which DFT holds as they are. r²SCAN+rVV10 in our DFT code (PAW, 480 eV, dipole correction) relaxed up to 6 Å on each side of the interface, and the same atoms of each slab alone, for up to three pairs of endings. The values are those of the pair with the highest work of separation less the cost of its two cuts, which is the potential's less what the bare slabs gain in DFT. Band edges are those of the unstrained bulk crystals in HSE06, plus any spin–orbit shift from r²SCAN in VASP, lined up by the atoms' potentials in each slab's middle, and followed to the interface along any field there.", "check_against_measurements": {"summary": "The barriers were compared with published measurements on 249 pairs, whatever face was measured and with a pair's two barriers related by its measured gap, and were 0.45 eV off for electrons and 0.53 for holes (root mean square), with the largest misses on wide gaps. Their differences between two substrates under one metal beat predicting none, though for electrons only narrowly without the gaps of over 5 eV, but those between two metals on one substrate didn't: they were 0.44 eV off against 0.38, though 70% of those measured at 0.2 eV or more had the right sign. The works were compared with those of 62 pairs, mostly from liquid drops on ceramics or glass and then raised by 28% (the median by which the solid metals' calculated surface energies exceed their liquids' measured surface tensions), and were 0.76 J/m² too high on average, most of all on nitrides, SiC and diamond, and their differences were worse than predicting none (1.04 against 0.54 J/m²). The dipole is unchecked. Where two metals' barriers were calculated to differ by 0.65 eV or more, the measured difference was typically a third of that, so a ranking of metals is the calculation's, and may not hold in real contacts. The 25 electron barriers that were calculated at 0.6 eV or less, with 1.5 eV or more for holes, were 0.5 eV too low on average. About a fifth of the library was added after this comparison: most of its magnets, ordered alloys and semimetals, every crystal of over 24 atoms, and those with Pr, Nd or a noble gas. Eleven electron barriers with those metals, seven of them Cr's, were then 0.77 eV off, or 0.43 without Cr on BN, which was 2.2 eV too low. Three more were stopped unfinished.", "properties": {"electron barrier": {"bar": "missed, with an error in a change of substrate of 0.63 eV, against a bar of 0.40 and 1.31 for predicting no change", "least_change_taken_as_resolved": "0.65 eV"}, "hole barrier": {"bar": "missed, with an error in a change of substrate of 0.80 eV, against a bar of 0.40 and 1.71 for predicting no change", "least_change_taken_as_resolved": "0.8 eV"}}, "failed": {"a barrier's change between two metals on one substrate": "an error of 0.44 eV, against a bar of 0.40 and 0.38 for predicting no change", "work of separation": "an error in a change of 1.04 J/m², against a bar of 0.45 and 0.54 for predicting no change"}}, "known_limit": "Against measurements of liquid metals on crystals with a gap, this method's works of separation did worse than predicting no change. They are those of ideal, clean faces, and can be many times the measured ones, above all on diamond, SiC and nitrides.", "warnings": ["Only those faces of In₂O₃ that have small cells were tried, so it may have one of lower energy.", "Nothing tests how far the two crystals would react in time, or whether this interface could be grown. Other faces, endings or oxygen contents can give very different values."], "caution": "Some of these results are doubtful; see the notes after them.", "substrate": {"formula": "In2O3", "space_group": "Ia-3", "lattice_lengths_A": [10.15, 10.15, 10.15], "face": "(110)", "cells_in_the_ending": 1, "outer_planes_before_relaxing": "In₃O₃, InO₃ at 0.4 Å, InO₃ at 1.8 Å, In₃O₂ at 2.1 Å", "on_the_relaxed_bare_face": "each element's outermost atom lies at a depth of 0.0 Å for O and 0.2 Å for In", "hse06_gap_eV": 2.6, "r2scan_rvv10_gap_without_spin_orbit_coupling_eV": 1.61, "spin_orbit_coupling_included": true, "bare_ionisation_energy_eV": 7.11, "bare_electron_affinity_eV": 4.51}, "film": {"formula": "Na", "space_group": "Im-3m", "lattice_lengths_A": [4.183, 4.183, 4.183], "face": "(110)", "cells_in_the_ending": 1, "outer_planes_before_relaxing": "Na, Na at 3.0 Å", "note": "The lattice lengths are the unstrained crystal's, and the bare levels the strained film's.", "bare_work_function_eV": 2.95}, "fit": "12 cells of Na(110) on 2 of In₂O₃(110), with [1-12] along [001], in 145.7 Å² and 288 atoms; the film is strained by −0.9% and −0.9% in the plane and +1.1% along its normal", "values": {"electron_barrier_eV": -0.49, "hole_barrier_eV": 3.09, "work_of_separation_J_per_m2": 1.63, "shortest_distance_across_A": 2.14, "interface_dipole_eV": -1.08}, "standard_errors": {"electron_barrier_eV": 0.49, "hole_barrier_eV": 0.49, "interface_dipole_eV": 0.49, "shortest_distance_across_A": 0.02}, "definitions": {"electron_barrier_eV": "The substrate's conduction edge less the Fermi level.", "hole_barrier_eV": "The Fermi level less the substrate's valence edge.", "work_of_separation_J_per_m2": "The energy to part the interface into two relaxed slabs, with the film still strained.", "shortest_distance_across_A": "The shortest distance between an atom of the substrate and one of the film.", "interface_dipole_eV": "How far joining raises the film's levels against the substrate's, from where a common vacuum level puts them.", "standard_errors": "Rough allowances for tied endings, a field in a slab, charge in r²SCAN's bands or a semimetal's gap on the k-mesh. They aren't statistical, and leave out the method's own error."}, "search": ["the learned potential PET-MAD, with D3's dispersion, relaxed 32 placings of 2 pairs of endings, and has a work of separation of 1.73 J/m² for this one", "In₂O₃ ends, before relaxing and in one cell of its face, in In₃O₃, InO₃ at 0.4 Å, InO₃ at 1.8 Å, In₃O₂ at 2.1 Å"], "other_endings": ["in the same DFT with In₂O₃ ending in InO₃, In₃O₂ at 0.4 Å, O at 0.6 Å, In₃O₃ at 2.0 Å, which ranks 0.00 J/m² behind: electron barrier −0.53 eV, hole barrier 3.14 eV, dipole −1.06 eV and work of separation 1.63 J/m², with a bare ionisation energy of 7.15 eV for In₂O₃ and Na–O nearest across (its joined cell's furthest atom, of O, moved 2.26 Å; less sure, for charge in r²SCAN's own bands, a negative barrier, a rearranged joined cell, the start of a reaction or of mixing and a slab that may have changed form)", "another pair of endings ties with the first, in this ranking or in the potential's alone, so its values could have come first"], "bonding": "shortest distance across 2.14 Å (Na–O, the film's atom first); contacts within 1.17 times their covalent radii and 0.7 Å of both atoms' shortest: Na–O 17.8 per nm² at 2.14–2.67 Å, Na–In 6.2 per nm² at 2.79–3.45 Å", "structure": {"cell_A": [[5.86, 8.288, 0.0], [-11.721, 8.288, 0.0], [0.0, 0.0, 44.8]], "symbols": "O O In O In In O In O O In O O O In In O O O In O O In O In In O In O O In O O O In In O O O In O O In O In In O In O O In O O O In In O O O In O O In O In In O In O O In O O O In In O O O In O O In O In In O In O O In O O O In In O O O In O O In O In In O In O O In O O O In In O O O In O O In O In In O In O O In O O O In In O O O In O O In O In In O In O O In O O O In In O O O In O O In O In In O In O O In O O O In In O O O In O O In O In In O In O O In O O O In In O O O In O O In O In In O In O O In O O O In In O O O In O O In O In In O In O O In O O O In In O O O In Na Na Na Na Na Na Na Na Na Na Na Na Na Na Na Na Na Na Na Na Na Na Na Na Na Na Na Na Na Na Na Na Na Na Na Na Na Na Na Na Na Na Na Na Na Na Na Na", "substrate_atoms": 240, "positions_from_the_learned_potential_A": [[-6.48, 12.33, 6.85], [-3.75, 10.37, 6.91], [1.26, 2.32, 7.15], [2.67, 6.65, 7.08], [-7.33, 8.29, 7.26], [-1.46, 4.17, 7.27], [-8.45, 10.03, 7.08], [-7.07, 14.3, 7.44], [-2.01, 6.25, 7.38], [0.71, 4.32, 7.36], [-7.15, 11.26, 8.59], [0.42, 7.23, 8.77], [-10.74, 9.48, 8.87], [-6.31, 9.25, 8.83], [-4.19, 9.6, 8.92], [1.67, 5.47, 8.85], [4.9, 7.5, 9.07], [-5.02, 11.64, 9.16], [-7.99, 13.17, 9.08], [-1.68, 7.34, 9.17], [0.86, 4.14, 10.37], [-8.1, 10.58, 10.43], [-7.53, 8.43, 10.51], [-5.19, 14.15, 10.67], [-10.25, 10.35, 10.77], [4.38, 6.21, 10.73], [2.23, 6.55, 10.77], [-1.25, 4.0, 10.98], [-3.61, 10.13, 11.0], [-9.62, 8.26, 11.05], [1.66, 5.04, 12.27], [5.01, 7.53, 12.35], [-6.71, 9.04, 12.36], [-7.83, 13.23, 12.42], [-7.52, 11.12, 12.52], [-1.66, 6.97, 12.52], [-5.43, 11.53, 12.62], [1.97, 2.9, 12.68], [-0.43, 5.16, 12.68], [-4.59, 9.46, 12.76], [-0.69, 8.17, 13.99], [1.97, 6.18, 14.05], [4.2, 6.35, 14.07], [-0.43, 2.22, 14.25], [-1.47, 4.14, 14.31], [-7.33, 8.29, 14.31], [-5.43, 14.35, 14.37], [-10.06, 10.22, 14.55], [-7.83, 10.39, 14.57], [-5.17, 8.4, 14.63], [-1.27, 7.11, 15.86], [-5.43, 11.42, 15.94], [-7.83, 13.67, 15.94], [-0.43, 5.05, 16.0], [1.66, 5.46, 16.1], [-4.2, 9.6, 16.1], [1.97, 3.35, 16.2], [0.85, 7.53, 16.26], [-10.87, 9.04, 16.27], [-7.52, 11.53, 16.34], [3.78, 8.29, 17.58], [-2.24, 6.44, 17.64], [-4.59, 12.57, 17.66], [-8.1, 10.02, 17.83], [4.4, 6.22, 17.9], [1.47, 2.07, 17.9], [-0.69, 2.41, 17.96], [1.66, 8.15, 18.14], [2.24, 5.99, 18.16], [-6.71, 12.43, 18.22], [-4.2, 9.18, 19.45], [2.08, 3.39, 19.53], [-0.85, 4.9, 19.53], [-10.76, 9.08, 19.59], [-1.66, 6.97, 19.69], [-7.52, 11.12, 19.69], [0.43, 7.38, 19.79], [4.9, 7.04, 19.85], [-6.29, 9.3, 19.86], [1.27, 5.32, 19.93], [-6.55, 12.32, 21.16], [-3.89, 10.32, 21.23], [1.27, 2.21, 21.25], [2.5, 6.37, 21.42], [-7.33, 8.29, 21.49], [-1.47, 4.14, 21.49], [-8.36, 10.21, 21.55], [-7.13, 14.36, 21.73], [-1.97, 6.25, 21.75], [0.69, 4.26, 21.81], [-7.14, 11.28, 22.97], [0.44, 7.28, 23.17], [-10.78, 9.51, 23.12], [-6.28, 9.2, 23.18], [-4.19, 9.6, 23.26], [1.67, 5.48, 23.25], [4.94, 7.46, 23.43], [-5.03, 11.68, 23.44], [-7.95, 13.22, 23.5], [-1.64, 7.4, 23.52], [0.74, 4.17, 24.78], [-8.17, 10.6, 24.69], [-7.48, 8.45, 24.8], [-5.07, 14.18, 25.12], [1.43, 2.03, 25.07], [-7.3, 14.54, 25.13], [2.23, 6.57, 25.23], [-1.36, 3.94, 25.16], [-3.66, 10.13, 25.36], [-9.6, 8.33, 25.38], [1.71, 4.85, 26.5], [4.96, 7.47, 26.82], [-6.64, 9.21, 26.66], [-7.93, 13.19, 26.77], [-7.45, 11.15, 26.61], [-1.87, 6.9, 26.97], [-5.43, 11.82, 27.1], [-9.64, 11.02, 27.1], [1.09, 5.55, 28.29], [-4.5, 9.43, 27.2], [-3.55, 4.04, 6.85], [-0.82, 2.08, 6.91], [-1.67, 10.61, 7.15], [-6.12, 6.65, 7.08], [1.46, 8.29, 7.26], [-4.39, 12.45, 7.27], [0.34, 10.03, 7.08], [-4.14, 6.02, 7.44], [-4.94, 14.54, 7.38], [-2.22, 12.61, 7.36], [1.64, 11.26, 8.59], [-8.37, 7.23, 8.77], [-1.95, 9.48, 8.87], [2.49, 9.25, 8.83], [-1.26, 1.32, 8.92], [-7.12, 5.47, 8.85], [-3.89, 7.5, 9.07], [-2.09, 3.36, 9.16], [-5.06, 4.88, 9.08], [-4.61, 15.63, 9.17], [-2.07, 12.43, 10.37], [0.69, 10.58, 10.43], [1.26, 8.43, 10.51], [-2.26, 5.86, 10.67], [-1.46, 10.35, 10.77], [-4.41, 6.21, 10.73], [-6.56, 6.55, 10.77], [-4.18, 12.28, 10.98], [-0.68, 1.84, 11.0], [-0.83, 8.26, 11.05], [-1.27, 13.33, 12.27], [-3.78, 7.53, 12.35], [2.08, 9.04, 12.36], [-4.9, 4.94, 12.42], [1.27, 11.12, 12.52], [-4.59, 15.26, 12.52], [-2.5, 3.24, 12.62], [-0.96, 11.19, 12.68], [-3.36, 13.45, 12.68], [4.2, 9.46, 12.76], [-9.48, 8.17, 13.99], [-6.82, 6.18, 14.05], [-4.59, 6.35, 14.07], [-3.36, 10.51, 14.25], [-4.4, 12.43, 14.31], [1.47, 8.29, 14.31], [-2.5, 6.06, 14.37], [-1.27, 10.22, 14.55], [0.96, 10.39, 14.57], [3.62, 8.4, 14.63], [-10.06, 7.11, 15.86], [-2.5, 3.13, 15.94], [-4.9, 5.39, 15.94], [-3.36, 13.34, 16.0], [-7.13, 5.46, 16.1], [-1.27, 1.31, 16.1], [-0.96, 11.64, 16.2], [-7.94, 7.53, 16.26], [-2.08, 9.04, 16.27], [1.27, 11.53, 16.34], [-5.01, 8.29, 17.58], [-5.17, 14.73, 17.64], [-1.66, 4.28, 17.66], [0.69, 10.02, 17.83], [-4.4, 6.22, 17.9], [-1.47, 10.36, 17.9], [-3.62, 10.7, 17.96], [-7.13, 8.15, 18.14], [-6.55, 5.99, 18.16], [-3.78, 4.15, 18.22], [-1.27, 0.9, 19.45], [-0.85, 11.67, 19.53], [-3.78, 13.19, 19.53], [-1.97, 9.08, 19.59], [-4.59, 15.26, 19.69], [1.27, 11.12, 19.69], [-8.36, 7.38, 19.79], [-3.89, 7.04, 19.85], [2.5, 9.3, 19.86], [-1.66, 13.61, 19.93], [-3.62, 4.03, 21.16], [-0.96, 2.04, 21.23], [-1.66, 10.5, 21.25], [-6.29, 6.37, 21.42], [1.47, 8.29, 21.49], [-4.4, 12.43, 21.49], [0.43, 10.21, 21.55], [-4.2, 6.08, 21.73], [-4.9, 14.54, 21.75], [-2.24, 12.54, 21.81], [1.63, 11.26, 22.97], [-8.35, 7.28, 23.13], [-1.97, 9.54, 23.18], [2.52, 9.15, 23.19], [-1.27, 1.27, 23.24], [-7.16, 5.46, 23.28], [-3.86, 7.5, 23.4], [-2.13, 3.34, 23.38], [-5.04, 4.91, 23.46], [-10.43, 7.37, 23.5], [-2.2, 12.47, 24.92], [0.66, 10.54, 24.71], [1.3, 8.43, 24.84], [-2.16, 5.9, 25.04], [-1.49, 10.33, 25.14], [-4.42, 6.27, 25.05], [-6.6, 6.56, 25.18], [-4.32, 12.22, 25.33], [-0.71, 1.83, 25.32], [-0.82, 8.3, 25.56], [-1.1, 13.2, 26.57], [-3.94, 7.44, 26.75], [2.09, 9.17, 26.82], [-4.86, 4.87, 26.58], [1.49, 11.2, 26.56], [-4.54, 15.41, 26.91], [-2.35, 3.46, 26.93], [-0.73, 11.02, 27.08], [-7.29, 5.57, 28.48], [-1.53, 1.28, 27.27], [0.0, 4.2, 37.95], [0.0, 2.12, 34.97], [0.12, 3.76, 32.12], [-10.49, 9.62, 28.69], [-2.93, 6.27, 37.95], [-2.93, 4.2, 34.97], [-2.72, 5.98, 32.08], [-0.92, 4.25, 28.47], [0.0, 8.34, 37.95], [0.0, 6.27, 34.97], [0.0, 8.99, 32.05], [0.14, 6.62, 29.89], [-2.93, 2.13, 37.95], [2.93, 8.34, 34.97], [3.19, 9.96, 30.36], [2.75, 7.16, 27.7], [-5.86, 8.34, 37.95], [-5.86, 6.27, 34.97], [-5.84, 8.04, 31.94], [-4.9, 6.04, 28.45], [-2.93, 10.42, 37.95], [-2.93, 8.34, 34.97], [-3.17, 10.59, 32.23], [-2.93, 8.34, 29.63], [-5.86, 4.2, 37.95], [0.0, 10.41, 34.97], [-5.84, 4.31, 31.98], [-0.0, 8.97, 27.7], [-8.79, 10.42, 37.95], [-8.79, 8.34, 34.97], [-8.47, 10.2, 31.93], [-7.48, 7.77, 28.06], [-5.86, 12.49, 37.95], [-5.86, 10.41, 34.97], [-5.93, 12.78, 32.13], [-5.48, 11.03, 29.37], [-8.79, 6.27, 37.95], [-2.93, 12.48, 34.97], [-3.03, 14.28, 30.02], [-1.83, 11.57, 28.94], [2.93, 6.27, 37.95], [2.93, 4.2, 34.97], [2.88, 6.4, 32.06], [2.52, 4.07, 29.21], [0.0, 0.06, 37.95], [-5.86, 14.56, 34.97], [-11.51, 8.16, 31.95], [-6.36, 13.76, 28.2]], "relaxed_positions_A": [[-6.48, 12.33, 6.85], [-3.75, 10.37, 6.91], [1.26, 2.32, 7.15], [2.67, 6.65, 7.08], [-7.33, 8.29, 7.26], [-1.46, 4.17, 7.27], [-8.45, 10.03, 7.08], [-7.07, 14.3, 7.44], [-2.01, 6.25, 7.38], [0.71, 4.32, 7.36], [-7.15, 11.26, 8.59], [0.42, 7.23, 8.77], [-10.74, 9.48, 8.87], [-6.31, 9.25, 8.83], [-4.19, 9.6, 8.92], [1.67, 5.47, 8.85], [4.9, 7.5, 9.07], [-5.02, 11.64, 9.16], [-7.99, 13.17, 9.08], [-1.68, 7.34, 9.17], [0.86, 4.14, 10.37], [-8.1, 10.58, 10.43], [-7.53, 8.43, 10.51], [-5.19, 14.15, 10.67], [-10.25, 10.35, 10.77], [4.38, 6.21, 10.73], [2.23, 6.55, 10.77], [-1.25, 4.0, 10.98], [-3.61, 10.13, 11.0], [-9.62, 8.26, 11.05], [1.66, 5.04, 12.27], [5.01, 7.53, 12.35], [-6.71, 9.04, 12.36], [-7.83, 13.23, 12.42], [-7.52, 11.12, 12.52], [-1.66, 6.97, 12.52], [-5.43, 11.53, 12.62], [1.97, 2.9, 12.68], [-0.43, 5.16, 12.68], [-4.59, 9.46, 12.76], [-0.69, 8.17, 13.99], [1.97, 6.18, 14.05], [4.2, 6.35, 14.07], [-0.43, 2.22, 14.25], [-1.47, 4.14, 14.31], [-7.33, 8.29, 14.31], [-5.43, 14.35, 14.37], [-10.06, 10.22, 14.55], [-7.83, 10.39, 14.57], [-5.17, 8.4, 14.63], [-1.27, 7.11, 15.86], [-5.43, 11.42, 15.94], [-7.83, 13.67, 15.94], [-0.43, 5.05, 16.0], [1.66, 5.46, 16.1], [-4.2, 9.6, 16.1], [1.97, 3.35, 16.2], [0.85, 7.53, 16.26], [-10.87, 9.04, 16.27], [-7.52, 11.53, 16.34], [3.78, 8.29, 17.58], [-2.24, 6.44, 17.64], [-4.59, 12.57, 17.66], [-8.1, 10.02, 17.83], [4.4, 6.22, 17.9], [1.47, 2.07, 17.9], [-0.69, 2.41, 17.96], [1.66, 8.15, 18.14], [2.24, 5.99, 18.16], [-6.71, 12.43, 18.22], [-4.2, 9.18, 19.45], [2.08, 3.39, 19.53], [-0.85, 4.9, 19.53], [-10.76, 9.08, 19.59], [-1.66, 6.97, 19.69], [-7.52, 11.12, 19.69], [0.43, 7.38, 19.79], [4.9, 7.04, 19.85], [-6.29, 9.3, 19.86], [1.27, 5.32, 19.93], [-6.55, 12.32, 21.16], [-3.89, 10.32, 21.23], [1.27, 2.21, 21.25], [2.5, 6.37, 21.42], [-7.33, 8.29, 21.49], [-1.47, 4.14, 21.49], [-8.36, 10.21, 21.55], [-7.13, 14.36, 21.73], [-1.97, 6.25, 21.75], [0.69, 4.26, 21.81], [-7.14, 11.27, 22.99], [0.44, 7.28, 23.16], [-10.77, 9.52, 23.12], [-6.28, 9.2, 23.16], [-4.2, 9.6, 23.27], [1.67, 5.48, 23.27], [4.94, 7.45, 23.42], [-5.03, 11.68, 23.43], [-7.94, 13.21, 23.49], [-1.64, 7.4, 23.53], [0.74, 4.16, 24.78], [-8.17, 10.59, 24.7], [-7.49, 8.45, 24.8], [-5.07, 14.18, 25.13], [1.43, 2.03, 25.07], [-7.3, 14.53, 25.14], [2.23, 6.56, 25.21], [-1.36, 3.94, 25.18], [-3.66, 10.13, 25.36], [-9.61, 8.32, 25.38], [1.7, 4.85, 26.51], [4.97, 7.48, 26.81], [-6.65, 9.17, 26.64], [-7.93, 13.18, 26.76], [-7.48, 11.12, 26.65], [-1.86, 6.92, 26.94], [-5.44, 11.75, 27.09], [-9.67, 11.02, 27.09], [1.09, 5.54, 28.3], [-4.54, 9.44, 27.2], [-3.55, 4.04, 6.85], [-0.82, 2.08, 6.91], [-1.67, 10.61, 7.15], [-6.12, 6.65, 7.08], [1.46, 8.29, 7.26], [-4.39, 12.45, 7.27], [0.34, 10.03, 7.08], [-4.14, 6.02, 7.44], [-4.94, 14.54, 7.38], [-2.22, 12.61, 7.36], [1.64, 11.26, 8.59], [-8.37, 7.23, 8.77], [-1.95, 9.48, 8.87], [2.49, 9.25, 8.83], [-1.26, 1.32, 8.92], [-7.12, 5.47, 8.85], [-3.89, 7.5, 9.07], [-2.09, 3.36, 9.16], [-5.06, 4.88, 9.08], [-4.61, 15.63, 9.17], [-2.07, 12.43, 10.37], [0.69, 10.58, 10.43], [1.26, 8.43, 10.51], [-2.26, 5.86, 10.67], [-1.46, 10.35, 10.77], [-4.41, 6.21, 10.73], [-6.56, 6.55, 10.77], [-4.18, 12.28, 10.98], [-0.68, 1.84, 11.0], [-0.83, 8.26, 11.05], [-1.27, 13.33, 12.27], [-3.78, 7.53, 12.35], [2.08, 9.04, 12.36], [-4.9, 4.94, 12.42], [1.27, 11.12, 12.52], [-4.59, 15.26, 12.52], [-2.5, 3.24, 12.62], [-0.96, 11.19, 12.68], [-3.36, 13.45, 12.68], [4.2, 9.46, 12.76], [-9.48, 8.17, 13.99], [-6.82, 6.18, 14.05], [-4.59, 6.35, 14.07], [-3.36, 10.51, 14.25], [-4.4, 12.43, 14.31], [1.47, 8.29, 14.31], [-2.5, 6.06, 14.37], [-1.27, 10.22, 14.55], [0.96, 10.39, 14.57], [3.62, 8.4, 14.63], [-10.06, 7.11, 15.86], [-2.5, 3.13, 15.94], [-4.9, 5.39, 15.94], [-3.36, 13.34, 16.0], [-7.13, 5.46, 16.1], [-1.27, 1.31, 16.1], [-0.96, 11.64, 16.2], [-7.94, 7.53, 16.26], [-2.08, 9.04, 16.27], [1.27, 11.53, 16.34], [-5.01, 8.29, 17.58], [-5.17, 14.73, 17.64], [-1.66, 4.28, 17.66], [0.69, 10.02, 17.83], [-4.4, 6.22, 17.9], [-1.47, 10.36, 17.9], [-3.62, 10.7, 17.96], [-7.13, 8.15, 18.14], [-6.55, 5.99, 18.16], [-3.78, 4.15, 18.22], [-1.27, 0.9, 19.45], [-0.85, 11.67, 19.53], [-3.78, 13.19, 19.53], [-1.97, 9.08, 19.59], [-4.59, 15.26, 19.69], [1.27, 11.12, 19.69], [-8.36, 7.38, 19.79], [-3.89, 7.04, 19.85], [2.5, 9.3, 19.86], [-1.66, 13.61, 19.93], [-3.62, 4.03, 21.16], [-0.96, 2.04, 21.23], [-1.66, 10.5, 21.25], [-6.29, 6.37, 21.42], [1.47, 8.29, 21.49], [-4.4, 12.43, 21.49], [0.43, 10.21, 21.55], [-4.2, 6.08, 21.73], [-4.9, 14.54, 21.75], [-2.24, 12.54, 21.81], [1.63, 11.26, 22.97], [-8.35, 7.27, 23.12], [-1.97, 9.55, 23.17], [2.51, 9.16, 23.18], [-1.27, 1.26, 23.25], [-7.15, 5.46, 23.29], [-3.86, 7.5, 23.38], [-2.13, 3.34, 23.38], [-5.03, 4.91, 23.45], [-10.43, 7.37, 23.52], [-2.19, 12.47, 24.93], [0.66, 10.54, 24.7], [1.29, 8.43, 24.84], [-2.16, 5.89, 25.03], [-1.49, 10.34, 25.15], [-4.42, 6.27, 25.05], [-6.59, 6.56, 25.15], [-4.33, 12.21, 25.33], [-0.72, 1.82, 25.32], [-0.83, 8.3, 25.55], [-1.1, 13.22, 26.6], [-3.91, 7.46, 26.73], [2.11, 9.16, 26.79], [-4.86, 4.88, 26.57], [1.47, 11.2, 26.56], [-4.57, 15.4, 26.9], [-2.35, 3.43, 26.94], [-0.72, 11.02, 27.08], [-7.21, 5.57, 28.52], [-1.55, 1.29, 27.27], [0.03, 4.25, 38.04], [0.03, 2.17, 35.06], [0.1, 3.81, 32.18], [-10.48, 9.66, 28.72], [-2.9, 6.32, 38.04], [-2.9, 4.24, 35.06], [-2.67, 6.09, 32.2], [-0.96, 4.27, 28.5], [0.03, 8.39, 38.04], [0.03, 6.31, 35.06], [0.02, 8.9, 32.16], [0.14, 6.62, 29.89], [-2.9, 2.17, 38.04], [2.96, 8.38, 35.06], [3.18, 10.01, 30.49], [2.78, 7.15, 27.74], [-5.83, 8.39, 38.04], [-5.83, 6.31, 35.06], [-5.83, 8.1, 31.98], [-4.82, 6.02, 28.47], [-2.9, 10.46, 38.04], [-2.9, 8.38, 35.06], [-3.11, 10.61, 32.29], [-2.92, 8.39, 29.66], [-5.83, 4.25, 38.04], [0.03, 10.46, 35.06], [-5.78, 4.31, 32.02], [0.03, 8.98, 27.78], [-8.76, 10.46, 38.04], [-8.76, 8.38, 35.06], [-8.47, 10.35, 32.01], [-7.4, 7.81, 28.18], [-5.83, 12.53, 38.04], [-5.83, 10.46, 35.06], [-5.9, 12.81, 32.22], [-5.42, 11.08, 29.42], [-8.76, 6.32, 38.04], [-2.9, 12.53, 35.06], [-3.08, 14.22, 29.91], [-1.58, 11.6, 29.06], [2.96, 6.32, 38.04], [2.96, 4.24, 35.06], [2.86, 6.41, 32.15], [2.52, 4.09, 29.25], [0.03, 0.1, 38.04], [-5.83, 14.6, 35.06], [-11.45, 8.22, 32.0], [-6.36, 13.72, 28.21]], "largest_force_eV_per_A": 0.051}, "notes_on_the_results": {"warnings": ["The Fermi level has reached r²SCAN's own conduction band, whose carriers hold it back, so the barriers are less sure. The edges are read just behind the relaxed atoms.", "A negative barrier's size isn't reliable, since the edges were corrected after the charge had settled, and the k-mesh misses the band's extremum. It means that there is little or no barrier, and that the other is about the gap.", "The joined cell has rearranged, moving an atom of O in In₂O₃ by 2.5 Å and an atom of Na in Na by 2.2 Å, and another search could end elsewhere.", "The crystals have begun to react or mix, and the values include that. These atoms have lost at least half of their shortest bonds to their own crystal, and are bonded to the other: 2 O of In₂O₃ (from In to Na).", "In the joined cell, through much of the slab of Na, some distances between neighbours have changed by about 0.4 Å beyond any strain, so it may no longer have the structure that is named."]}, "run_times": ["structure search with the learned potential PET-MAD and D3 (288 atoms): 1,491 s on 16 vCPUs (AMD EPYC).", "r²SCAN+rVV10 potentials and edges of a bulk crystal in our DFT code (40 atoms): 42 s on 16 vCPUs (Intel Xeon).", "HSE06 band edges of a bulk crystal in our DFT code (40 atoms): 15 s on 60 vCPUs (AMD EPYC).", "r²SCAN+rVV10 relaxation of a slab in our DFT code, 5 runs (48 to 288 atoms): 23 to 1,661 s each on 16 vCPUs (Intel Xeon).", "r²SCAN+rVV10 single point of a slab in our DFT code, 2 runs (288 atoms): 332 to 416 s each on 60 vCPUs (Intel Xeon).", "r²SCAN+rVV10 single point of a slab in our DFT code, 3 runs (48 to 240 atoms): 39 to 539 s each on 16 vCPUs (Intel Xeon)."]}